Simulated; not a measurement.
{"material": "Im-3m Ta(100) on Fm-3m ScN(100)", "family": "metals on semiconductors and insulators", "design": {"substrate": "ScN", "film": "Ta", "fit": 1}, "method": "One abrupt interface between two stoichiometric slabs in vacuum, at 0 K, with the film strained to the substrate. Indices are on the axes of each space group's standard setting. Each crystal was relaxed beforehand in r²SCAN+rVV10 in VASP. The learned potential PET-MAD ranked its faces and endings, and with D3 chose the arrangement, and but for magnetic metals and some other magnets set the film's thinning and inner displacements and each slab's far face, which DFT holds as they are. r²SCAN+rVV10 in our DFT code (PAW, 480 eV, dipole correction) relaxed up to 6 Å on each side of the interface, and the same atoms of each slab alone, for up to three pairs of endings. The values are those of the pair with the highest work of separation less the cost of its two cuts, which is the potential's less what the bare slabs gain in DFT. Band edges are those of the unstrained bulk crystals in HSE06, plus any spin–orbit shift from r²SCAN in VASP, lined up by the atoms' potentials in each slab's middle, and followed to the interface along any field there.", "check_against_measurements": {"summary": "The barriers were compared with published measurements on 249 pairs, whatever face was measured and with a pair's two barriers related by its measured gap, and were 0.45 eV off for electrons and 0.53 for holes (root mean square), with the largest misses on wide gaps. Their differences between two substrates under one metal beat predicting none, though for electrons only narrowly without the gaps of over 5 eV, but those between two metals on one substrate didn't: they were 0.44 eV off against 0.38, though 70% of those measured at 0.2 eV or more had the right sign. The works were compared with those of 62 pairs, mostly from liquid drops on ceramics or glass and then raised by 28% (the median by which the solid metals' calculated surface energies exceed their liquids' measured surface tensions), and were 0.76 J/m² too high on average, most of all on nitrides, SiC and diamond, and their differences were worse than predicting none (1.04 against 0.54 J/m²). The dipole is unchecked. Where two metals' barriers were calculated to differ by 0.65 eV or more, the measured difference was typically a third of that, so a ranking of metals is the calculation's, and may not hold in real contacts. The 25 electron barriers that were calculated at 0.6 eV or less, with 1.5 eV or more for holes, were 0.5 eV too low on average. About a fifth of the library was added after this comparison: most of its magnets, ordered alloys and semimetals, every crystal of over 24 atoms, and those with Pr, Nd or a noble gas. Eleven electron barriers with those metals, seven of them Cr's, were then 0.77 eV off, or 0.43 without Cr on BN, which was 2.2 eV too low. Three more were stopped unfinished.", "properties": {"electron barrier": {"bar": "missed, with an error in a change of substrate of 0.63 eV, against a bar of 0.40 and 1.31 for predicting no change", "least_change_taken_as_resolved": "0.65 eV"}, "hole barrier": {"bar": "missed, with an error in a change of substrate of 0.80 eV, against a bar of 0.40 and 1.71 for predicting no change", "least_change_taken_as_resolved": "0.8 eV"}}, "failed": {"a barrier's change between two metals on one substrate": "an error of 0.44 eV, against a bar of 0.40 and 0.38 for predicting no change", "work of separation": "an error in a change of 1.04 J/m², against a bar of 0.45 and 0.54 for predicting no change"}}, "known_limit": "Against measurements of liquid metals on crystals with a gap, this method's works of separation did worse than predicting no change. They are those of ideal, clean faces, and can be many times the measured ones, above all on diamond, SiC and nitrides. Our DFT code often warns that a k-mesh, which is shifted off Γ, lacks the crystal's symmetry. For 107 bulk crystals with that warning, the HSE06 gaps were within 0.1 eV of VASP's. Its effect on the slabs is untested.", "warnings": ["Nothing tests how far the two crystals would react in time, or whether this interface could be grown. Other faces, endings or oxygen contents can give very different values."], "caution": "Some of these results are doubtful; see the notes after them.", "substrate": {"formula": "ScN", "space_group": "Fm-3m", "lattice_lengths_A": [4.503, 4.503, 4.503], "face": "(100)", "cells_in_the_ending": 1, "outer_planes_before_relaxing": "ScN, ScN at 2.3 Å", "on_the_relaxed_bare_face": "each element's outermost atom lies at a depth of 0.0 Å for N and 0.0 Å for Sc", "hse06_gap_eV": 0.92, "r2scan_rvv10_gap_without_spin_orbit_coupling_eV": 0.32, "spin_orbit_coupling_included": false, "bare_ionisation_energy_eV": 4.14, "bare_electron_affinity_eV": 3.22}, "film": {"formula": "Ta", "space_group": "Im-3m", "lattice_lengths_A": [3.294, 3.294, 3.294], "face": "(100)", "cells_in_the_ending": 1, "outer_planes_before_relaxing": "Ta, Ta at 1.6 Å", "note": "The lattice lengths are the unstrained crystal's, and the bare levels the strained film's.", "bare_work_function_eV": 4.28}, "fit": "1 cell of Ta(100) on 1 of ScN(100), with [010] along [011], in 10.1 Å² and 27 atoms; the film is strained by −3.3% and −3.3% in the plane and +4.6% along its normal", "values": {"electron_barrier_eV": -0.08, "hole_barrier_eV": 1.0, "work_of_separation_J_per_m2": 3.95, "shortest_distance_across_A": 2.08, "interface_dipole_eV": 1.14}, "standard_errors": {"electron_barrier_eV": 0.2, "hole_barrier_eV": 0.2, "interface_dipole_eV": 0.2}, "definitions": {"electron_barrier_eV": "The substrate's conduction edge less the Fermi level.", "hole_barrier_eV": "The Fermi level less the substrate's valence edge.", "work_of_separation_J_per_m2": "The energy to part the interface into two relaxed slabs, with the film still strained.", "shortest_distance_across_A": "The shortest distance between an atom of the substrate and one of the film.", "interface_dipole_eV": "How far joining raises the film's levels against the substrate's, from where a common vacuum level puts them.", "standard_errors": "Rough allowances for tied endings, a field in a slab, charge in r²SCAN's bands or a semimetal's gap on the k-mesh. They aren't statistical, and leave out the method's own error."}, "search": ["the learned potential PET-MAD, with D3's dispersion, relaxed 32 placings, and has a work of separation of 4.46 J/m² for this one", "ScN ends, before relaxing and in one cell of its face, in ScN, ScN at 2.3 Å"], "other_endings": [], "bonding": "shortest distance across 2.08 Å (Ta–N, the film's atom first); contacts within 1.17 times their covalent radii and 0.7 Å of both atoms' shortest: Ta–N 9.9 per nm² at 2.08 Å", "structure": {"cell_A": [[3.184, 0.0, 0.0], [0.0, 3.184, 0.0], [0.0, 0.0, 46.08]], "symbols": "Sc N Sc N Sc N Sc N Sc N Sc N Sc N Sc N Sc N Sc N Ta Ta Ta Ta Ta Ta Ta", "substrate_atoms": 20, "positions_from_the_learned_potential_A": [[1.59, 1.59, 6.9], [0.0, 3.18, 6.87], [0.0, 0.0, 9.07], [1.59, 1.59, 9.06], [1.59, 1.59, 11.29], [0.0, 0.0, 11.29], [0.0, 0.0, 13.54], [1.59, 1.59, 13.54], [1.59, 1.59, 15.79], [0.0, 0.0, 15.79], [0.0, 3.18, 18.05], [1.59, 1.59, 18.05], [1.59, 1.59, 20.3], [0.0, 3.18, 20.3], [3.18, 3.18, 22.5], [1.59, 1.59, 22.53], [1.59, 1.59, 24.72], [3.18, 3.18, 24.75], [0.0, 0.0, 26.9], [1.59, 1.59, 27.0], [1.6, 1.6, 39.21], [0.01, 0.0, 37.66], [1.6, 1.59, 35.93], [0.01, 0.0, 34.2], [1.6, 1.59, 32.48], [0.01, 0.0, 30.75], [1.6, 1.59, 29.07]], "relaxed_positions_A": [[1.59, 1.59, 6.9], [0.0, 3.18, 6.87], [0.0, 0.0, 9.07], [1.59, 1.59, 9.06], [1.59, 1.59, 11.29], [0.0, 0.0, 11.29], [0.0, 0.0, 13.54], [1.59, 1.59, 13.54], [1.59, 1.59, 15.79], [0.0, 0.0, 15.79], [0.0, 3.18, 18.05], [1.59, 1.59, 18.05], [1.59, 1.59, 20.3], [0.0, 3.18, 20.3], [3.18, 3.18, 22.51], [1.59, 1.59, 22.55], [1.59, 1.59, 24.73], [3.18, 3.18, 24.8], [0.0, 0.0, 26.94], [1.59, 1.59, 27.09], [1.59, 1.59, 39.26], [-0.0, -0.0, 37.7], [1.59, 1.59, 35.98], [0.0, 0.0, 34.24], [1.6, 1.59, 32.49], [0.0, 0.0, 30.82], [1.59, 1.59, 29.17]], "largest_force_eV_per_A": 0.06}, "notes_on_the_results": {"warnings": ["The Fermi level has reached r²SCAN's own conduction band, whose carriers hold it back, so the barriers are less sure. The edges are read just behind the relaxed atoms.", "A negative barrier's size isn't reliable, since the edges were corrected after the charge had settled, and the k-mesh misses the band's extremum. It means that there is little or no barrier, and that the other is about the gap."]}, "run_times": ["structure search with the learned potential PET-MAD and D3 (27 atoms): 75 s on 16 vCPUs (AMD EPYC).", "r²SCAN+rVV10 potentials and edges of a bulk crystal in our DFT code (2 atoms): 3 s on 16 vCPUs (AMD EPYC).", "HSE06 band edges of a bulk crystal in our DFT code (2 atoms): 4 s on 16 vCPUs (AMD EPYC).", "r²SCAN+rVV10 relaxation of a slab in our DFT code, 2 runs (20 to 27 atoms): 33 to 80 s each on 16 vCPUs (Intel Xeon).", "r²SCAN+rVV10 single point of a slab in our DFT code, 2 runs (20 to 27 atoms): 27 to 74 s each on 16 vCPUs (Intel Xeon).", "r²SCAN+rVV10 relaxation of a slab in our DFT code (7 atoms): 72 s on 16 vCPUs (Intel Xeon).", "r²SCAN+rVV10 single point of a slab in our DFT code (7 atoms): 22 s on 16 vCPUs (Intel Xeon)."]}